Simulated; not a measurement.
{"series": "Adsorption of the methylsilanes on Si(100)-(2×1), with one NH₂ and one H on each dimer, and every NH₂ on the same side of the row", "what_changes": "the number of methyl groups", "about": "These values are gathered from the members' own records, and the series may have further members that aren't given here. A pair of members is compared in the methods that have both. The methods disagree on it if two put it in opposite orders, each by more than any stated margin, and it's otherwise too close to tell if one is within that margin. Signs are counted likewise. A percentage is null where the mean size is within the margin. Agreement between methods doesn't show that they're right.", "quantities": [{"quantity": "adsorption energy, in eV", "methods_and_checks": ["Plane-wave PAW DFT, with one adsorbate in a periodic slab's cell. A learned potential proposed the poses, r²SCAN+rVV10 relaxed the best, and the other functionals took its lowest structure, which they relaxed again on metals and left as it was elsewhere, so another form may be lower in them. Each value is for the lowest structure found in which the adsorbate stays whole, counted from the clean slab and the free adsorbate, and is negative for binding. A member that reacted in every start, or in effect in its lowest structure, is missing. Reactions weren't searched for and no barrier was calculated, so a member with no remark on a lower product may be only metastable too. Members can also differ in their cell, as each one's coverage shows, and unlike surfaces in their slab's thickness and in how fully they're ended."], "members": [{"member": "SiH4", "note": "0.8 per nm²; no bond to the surface; its class is unchecked against measurements", "r²SCAN+rVV10": -0.2, "rev-vdW-DF2": -0.19, "RPBE-D3": -0.18, "HSE06-D3": -0.27, "ωB97M-V": -0.25}, {"member": "SiHMe3", "note": "0.8 per nm²; no bond to the surface; its class is unchecked against measurements", "r²SCAN+rVV10": -0.38, "rev-vdW-DF2": -0.37, "RPBE-D3": -0.4, "HSE06-D3": -0.47, "ωB97M-V": -0.45}, {"member": "SiMe4", "note": "0.8 per nm²; no bond to the surface; its class is unchecked against measurements", "r²SCAN+rVV10": -0.37, "rev-vdW-DF2": -0.35, "RPBE-D3": -0.4, "HSE06-D3": -0.44, "ωB97M-V": -0.42}], "agreement": {"margin": 0.05, "all methods": {"on_each_member's_sign": {"agree": 3, "disagree": 0}, "on_each_pair's_order": {"agree": 2, "disagree": 0, "too_close_to_tell": 1}}, "rev-vdW-DF2 against r²SCAN+rVV10": {"on_each_member's_sign": {"agree": 3, "disagree": 0}, "on_each_pair's_order": {"agree": 2, "disagree": 0, "too_close_to_tell": 1}, "mean_difference": 0.0133, "mean_absolute_difference_as_percent_of_the_mean_size": 4.2, "mean_absolute_difference_in_changes_between_members_as_percent_of_their_mean_size": 5.6}, "RPBE-D3 against r²SCAN+rVV10": {"on_each_member's_sign": {"agree": 3, "disagree": 0}, "on_each_pair's_order": {"agree": 2, "disagree": 0, "too_close_to_tell": 1}, "mean_difference": -0.01, "mean_absolute_difference_as_percent_of_the_mean_size": 7.4, "mean_absolute_difference_in_changes_between_members_as_percent_of_their_mean_size": 27.8}, "HSE06-D3 against r²SCAN+rVV10": {"on_each_member's_sign": {"agree": 3, "disagree": 0}, "on_each_pair's_order": {"agree": 2, "disagree": 0, "too_close_to_tell": 1}, "mean_difference": -0.0767, "mean_absolute_difference_as_percent_of_the_mean_size": 24.2, "mean_absolute_difference_in_changes_between_members_as_percent_of_their_mean_size": 11.1}, "ωB97M-V against r²SCAN+rVV10": {"on_each_member's_sign": {"agree": 3, "disagree": 0}, "on_each_pair's_order": {"agree": 2, "disagree": 0, "too_close_to_tell": 1}, "mean_difference": -0.0567, "mean_absolute_difference_as_percent_of_the_mean_size": 17.9, "mean_absolute_difference_in_changes_between_members_as_percent_of_their_mean_size": 11.1}}}]}